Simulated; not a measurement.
{"formula": "Ba3GdIrO6", "space_group": "R-3c", "property": "orbital make-up of the electronic states", "method": {"name": "r²SCAN, with Löwdin's projections of the states", "program": "our DFT code", "known_error": "In our tests on 61 crystals, our DFT code and VASP agreed within 0.05 eV on a centre and 1 point on a share nine times in ten, but another choice of orbitals often changes a share by 10 to 60% of itself, and typically moves a centre by 0.1 eV, or by 0.3 for an early metal's d and 0.7 for a metal's p."}, "notes": ["Our DFT code projects the states on free atoms' orbitals, made orthogonal by Löwdin's method, and our own script averages over energy, so counts and shares are approximate.", "A shell's centre is the mean energy of the middle 80% of its filled states, over all its element's atoms, and its marks are the means around their 10% and 90% points. Its count includes its share of the bonds, so a formally empty shell has one too.", "What a shell has below the lowest energy that is counted, as in the 2s bands of N, O and F, is left out, so its count can be short.", "r²SCAN puts Gd's filled 4f states about 3 eV too high, and its empty ones too low.", "Energies are from the valence-band top, and states are counted down to −12 eV, or −17 for Ba 5p. A shell may have gaps between its marks, so its centre is a mean and needn't be a level. Weight in a distant band can pull a mark far out, and the centre too.", "The shares of the highest filled and the lowest empty state are means over any states that are degenerate with them. Those within 0.3 eV can differ, since a flatter band nearby can outweigh that state.", "The rest of the states lies in shells that aren't named, such as most elements' outer s, or in no orbital, as between the atoms. Most metals' empty p shells aren't projected on, so their neighbours' counts and shares take in part of that weight.", "The empty d shell of Ba is projected on for the shares, and not for the counts.", "The d shells of Ba and Gd are wide enough to take in part of the neighbours' states, so their weight in the filled states can be too high.", "These states are calculated without spin–orbit coupling, which would split Ba 5p, Gd 4f and Ir 5d.", "The remaining notes are on the crystal's structure and ground state.", "The gap in r²SCAN is typically 20 to 30% too narrow, by our tests.", "With spin–orbit coupling a gap in r²SCAN is usually too narrow, so it needn't be nearer the real one than the gap without.", "r²SCAN can choose the wrong magnetic order, or give one to a crystal that really has none."], "caution": "The crystal's structure or ground state is in some doubt; see the notes after the results.", "values": {"filled_shells": {"Ba 5p": {"electrons_per_atom": 5.8, "centre_eV": -12.19, "lower_mark_eV": -12.6, "upper_mark_eV": -11.0}, "Gd 5d": {"electrons_per_atom": 1.3, "centre_eV": -3.61, "lower_mark_eV": -5.3, "upper_mark_eV": -1.4}, "Gd 4f": {"electrons_per_atom": 7.1, "centre_eV": -3.5, "lower_mark_eV": -3.8, "upper_mark_eV": -2.6}, "Ir 5d": {"electrons_per_atom": 7.1, "centre_eV": -2.38, "lower_mark_eV": -5.1, "upper_mark_eV": -0.1}, "O 2p": {"electrons_per_atom": 5.1, "centre_eV": -3.25, "lower_mark_eV": -5.0, "upper_mark_eV": -1.6}}, "shares_within_0.3_eV_of_the_valence_band_top_percent": {"Ir 5d": 60, "O 2p": 32, "Ba 5d": 3, "Gd 5d": 1, "Gd 4f": 1, "the rest": 2}, "shares_within_0.3_eV_of_the_conduction_band_bottom_percent": {"Ba 5d": 53, "Gd 5d": 19, "O 2p": 11, "Ir 5d": 8, "Gd 4f": 4, "the rest": 6}, "shares_of_the_highest_filled_state_percent": {"Ir 5d": 61, "O 2p": 34, "Ba 5d": 1, "the rest": 3}, "shares_of_the_lowest_empty_state_percent": {"Ba 5d": 55, "Gd 5d": 21, "O 2p": 13, "Gd 4f": 6, "the rest": 5}}, "structure": {"cell": {"a": 10.309, "c": 11.707}, "sites": [["Ba", "18e", 0.3675, 0, 0.25], ["Gd", "6a", 0, 0, 0.25], ["Ir", "6b", 0, 0, 0], ["O", "36f", 0.0185, 0.1698, 0.3877]], "relaxed_in": "r²SCAN", "starting_structure": "a guess, made by putting other elements into another crystal's structure, and relaxing or resizing it with learned potentials"}, "ground_state": {"method": "r²SCAN", "program": "our DFT code", "energy_above_hull_meV_per_atom": 0, "magnetic_order": "antiferromagnetic", "kind_of_order_is_decided_in_this_method": false}, "notes_on_the_results": {"notes": ["The highest energy at which Ba 5p holds most of the states is −11.70 eV, and the next band begins 5.80 eV above that.", "The remaining notes are on the crystal's structure and ground state.", "The magnetic order is undecided, since the lowest states are too close to rank with confidence.", "The gap depends on the order: in r²SCAN and on the same k-points, another state, with a net moment of 7.0 μB per formula unit, has a gap that is 0.09 eV narrower."]}, "run_times": {"this_property": ["Our DFT code, r²SCAN single point with density of states, 2 runs (22 atoms, 4×4×4 k-mesh, 8×8×8 k-mesh for the density of states, spin-polarised): 3.0 to 6.3 min each on 16 vCPUs (Intel Xeon).", "Of these, the runs added for the analysis of the shells (methods run: r²SCAN) used 48 vCPU-minutes.", "Of these, the runs added for the analysis of the band edges (methods run: r²SCAN) used 1.7 vCPU-hours.", "A calculation may also rest on runs that weren't added for it."]}}